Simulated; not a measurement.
{"series": "Wet etching of Si(NH₂)₂F–NHSiH₃ by water", "what_changes": "the number of explicit waters", "about": "These values are gathered from the members' own records, and the series may have further members that aren't given here. A pair of members is compared in the methods that have both. The methods disagree on it if two put it in opposite orders, each by more than any stated margin, and it's otherwise too close to tell if one is within that margin. Signs are counted likewise. A percentage is null where the mean size is within the margin. Agreement between methods doesn't show that they're right.", "quantities": [{"quantity": "the free-energy barrier at 25 °C, in kJ/mol, as the largest rise from the separate reactants, their complex or an intermediate", "methods_and_checks": ["Each cluster is a free molecule, whose name gives the bond that breaks after a dash, or as atoms 1 and 2 of its SMILES, and one step's rate isn't a film's etch rate. The functionals' values are def2-TZVPD single points by PySCF 2.15.1, in SMD water unless another continuum is named, on B3LYP-D4's structures, which a learned potential proposed, and with B3LYP-D4's vibrations. Any CCSD(T) is Psi4 1.11's DLPNO, with MP2's correction to the basis limit and ωB97M-V's solvation. The separate reactants are the cluster alone, and the etchant with its waters, each at 1 mol/L but for water, which is pure. Every method's barrier is along the path whose top is the lowest found by ωB97M-V, though it may start from a minimum beside that path, and every method's highest free energy is on that same path, which needn't be the lowest by the other methods. These calculations missed their check against measurements. ωB97M-V's barriers are 13 kJ/mol (17%) off on average for molecules in water, and order 49 of 53 clearly different pairs rightly, but its differences are about as far off as the measured ones are large. Against films' etch rates it's 27 kJ/mol (30%) off for Si, Ge and their compounds, and 44 (54%) too low for metals' oxides. It orders only 24 of 35 clear pairs of films rightly, and wrongly makes nitride faster than silica in dilute HF, and Ge slower than Si in H₂O₂."]}, {"quantity": "the path's highest free energy above the separate reactants at 25 °C, in kJ/mol", "methods_and_checks": ["Each cluster is a free molecule, whose name gives the bond that breaks after a dash, or as atoms 1 and 2 of its SMILES, and one step's rate isn't a film's etch rate. The functionals' values are def2-TZVPD single points by PySCF 2.15.1, in SMD water unless another continuum is named, on B3LYP-D4's structures, which a learned potential proposed, and with B3LYP-D4's vibrations. Any CCSD(T) is Psi4 1.11's DLPNO, with MP2's correction to the basis limit and ωB97M-V's solvation. The separate reactants are the cluster alone, and the etchant with its waters, each at 1 mol/L but for water, which is pure. Every method's barrier is along the path whose top is the lowest found by ωB97M-V, though it may start from a minimum beside that path, and every method's highest free energy is on that same path, which needn't be the lowest by the other methods. These calculations missed their check against measurements. ωB97M-V's barriers are 13 kJ/mol (17%) off on average for molecules in water, and order 49 of 53 clearly different pairs rightly, but its differences are about as far off as the measured ones are large. Against films' etch rates it's 27 kJ/mol (30%) off for Si, Ge and their compounds, and 44 (54%) too low for metals' oxides. It orders only 24 of 35 clear pairs of films rightly, and wrongly makes nitride faster than silica in dilute HF, and Ge slower than Si in H₂O₂."], "members": [{"member": "no further water molecules", "ωB97M-V": 87.3, "PBE0-D3(BJ)": 82.2, "r²SCAN-D4": 76.5, "LC-ωPBE-D3(BJ)": 86.1, "CCSD(T)": 96.3, "ωB97M-V in C-PCM": 93.0}, {"member": "1 further water molecule", "ωB97M-V": 74.1, "PBE0-D3(BJ)": 63.8, "r²SCAN-D4": 55.2, "LC-ωPBE-D3(BJ)": 68.7, "CCSD(T)": 84.1, "ωB97M-V in C-PCM": 73.8}, {"member": "2 further water molecules", "ωB97M-V": 67.5, "PBE0-D3(BJ)": 55.4, "r²SCAN-D4": 42.5, "LC-ωPBE-D3(BJ)": 62.3, "CCSD(T)": 80.4, "ωB97M-V in C-PCM": 69.2}, {"member": "3 further water molecules", "ωB97M-V": 64.3, "PBE0-D3(BJ)": 51.1, "r²SCAN-D4": 40.4, "LC-ωPBE-D3(BJ)": 58.6, "CCSD(T)": 74.7, "ωB97M-V in C-PCM": 69.1}, {"member": "4 further water molecules", "ωB97M-V": 59.3, "PBE0-D3(BJ)": 50.3, "r²SCAN-D4": 39.0, "LC-ωPBE-D3(BJ)": 53.9, "ωB97M-V in C-PCM": 63.2}, {"member": "6 further water molecules", "ωB97M-V": 59.8, "PBE0-D3(BJ)": 46.0, "r²SCAN-D4": 37.6, "LC-ωPBE-D3(BJ)": 51.8, "ωB97M-V in C-PCM": 65.1}], "agreement": {"margin": 4.0, "all methods": {"on_each_member's_sign": {"agree": 6, "disagree": 0}, "on_each_pair's_order": {"agree": 9, "disagree": 0, "too_close_to_tell": 6}}, "PBE0-D3(BJ) against ωB97M-V": {"on_each_member's_sign": {"agree": 6, "disagree": 0}, "on_each_pair's_order": {"agree": 12, "disagree": 0, "too_close_to_tell": 3}, "mean_difference": -10.6, "mean_absolute_difference_as_percent_of_the_mean_size": 15.4, "mean_absolute_difference_in_changes_between_members_as_percent_of_their_mean_size": 31.1}, "r²SCAN-D4 against ωB97M-V": {"on_each_member's_sign": {"agree": 6, "disagree": 0}, "on_each_pair's_order": {"agree": 10, "disagree": 0, "too_close_to_tell": 5}, "mean_difference": -20.2, "mean_absolute_difference_as_percent_of_the_mean_size": 29.4, "mean_absolute_difference_in_changes_between_members_as_percent_of_their_mean_size": 47.2}, "LC-ωPBE-D3(BJ) against ωB97M-V": {"on_each_member's_sign": {"agree": 6, "disagree": 0}, "on_each_pair's_order": {"agree": 13, "disagree": 0, "too_close_to_tell": 2}, "mean_difference": -5.15, "mean_absolute_difference_as_percent_of_the_mean_size": 7.5, "mean_absolute_difference_in_changes_between_members_as_percent_of_their_mean_size": 19.1}, "ωB97M-V in C-PCM against ωB97M-V": {"on_each_member's_sign": {"agree": 6, "disagree": 0}, "on_each_pair's_order": {"agree": 12, "disagree": 0, "too_close_to_tell": 3}, "mean_difference": 3.52, "mean_absolute_difference_as_percent_of_the_mean_size": 5.3, "mean_absolute_difference_in_changes_between_members_as_percent_of_their_mean_size": 22.4}, "CCSD(T) against ωB97M-V": {"on_each_member's_sign": {"agree": 4, "disagree": 0}, "on_each_pair's_order": {"agree": 4, "disagree": 0, "too_close_to_tell": 2}, "mean_difference": 10.6, "mean_absolute_difference_as_percent_of_the_mean_size": 14.4, "mean_absolute_difference_in_changes_between_members_as_percent_of_their_mean_size": 16.0}}}]}